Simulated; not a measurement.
{"step": "PO* → O* + P*", "face": "NbSi₂(10-12)", "method": "r²SCAN+rVV10 single points in two plane-wave PAW programs, our DFT code and VASP 6.6.1 (at 600 eV, mostly on its GW or hard potentials, with real-space projectors and from a rough start in RPBE), on a saddle and the minima on its two sides, as rev-vdW-DF2 made them from a learned potential's path. They share the slab of 87 atoms, the k-mesh and the smearing. Both values are without spin, so that they can be compared. rev-vdW-DF2 found no moment at the saddle, though r²SCAN may have a lower, magnetic state. The minima needn't be the lowest states of the reactants and products, and a star marks what is adsorbed. This tests the programs, and says nothing of the functional's own error.", "bonded": {"before": "O to 1 Nb and 1 Si; P to 2 Nb and 1 Si", "top": "O to 1 Nb and 1 Si; P to 1 Nb and 1 Si", "after": "O to 1 Nb and 1 Si; P to 2 Nb and 1 Si"}, "top_above_the_minimum_before_it_eV": {"our DFT code": 0.2, "VASP": 0.199, "difference": "0.001 eV, 0.5% of their mean size"}, "top_above_the_minimum_after_it_eV": {"our DFT code": 1.37, "VASP": 1.372, "difference": "0.002 eV, 0.1% of their mean size"}, "run_times": ["r²SCAN+rVV10 single point on a slab in our DFT code, with a search for lower electronic states, 3 runs (89 atoms): 131 to 275 s each on 16 vCPUs (AMD EPYC, Intel Xeon)."]}